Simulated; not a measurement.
{"material": "I4₁md NbP(101) on Fm-3m HfO₂(111)", "family": "metals on semiconductors and insulators", "design": {"substrate": "HfO2 Fm-3m", "film": "NbP", "fit": 1}, "method": "One abrupt interface between two stoichiometric slabs in vacuum, at 0 K, with the film strained to the substrate. Indices are on the axes of each space group's standard setting. Each crystal was relaxed beforehand in r²SCAN+rVV10 in VASP. The learned potential PET-MAD ranked its faces and endings, and with D3 chose the arrangement, and but for magnetic metals and some other magnets set the film's thinning and inner displacements and each slab's far face, which DFT holds as they are. r²SCAN+rVV10 in our DFT code (PAW, 480 eV, dipole correction) relaxed up to 6 Å on each side of the interface, and the same atoms of each slab alone, for up to three pairs of endings. The values are those of the pair with the highest work of separation less the cost of its two cuts, which is the potential's less what the bare slabs gain in DFT. Band edges are those of the unstrained bulk crystals in HSE06, plus any spin–orbit shift from r²SCAN in VASP, lined up by the atoms' potentials in each slab's middle, and followed to the interface along any field there.", "check_against_measurements": {"summary": "The barriers were compared with published measurements on 249 pairs, whatever face was measured and with a pair's two barriers related by its measured gap, and were 0.45 eV off for electrons and 0.53 for holes (root mean square), with the largest misses on wide gaps. Their differences between two substrates under one metal beat predicting none, though for electrons only narrowly without the gaps of over 5 eV, but those between two metals on one substrate didn't: they were 0.44 eV off against 0.38, though 70% of those measured at 0.2 eV or more had the right sign. The works were compared with those of 62 pairs, mostly from liquid drops on ceramics or glass and then raised by 28% (the median by which the solid metals' calculated surface energies exceed their liquids' measured surface tensions), and were 0.76 J/m² too high on average, most of all on nitrides, SiC and diamond, and their differences were worse than predicting none (1.04 against 0.54 J/m²). The dipole is unchecked. Where two metals' barriers were calculated to differ by 0.65 eV or more, the measured difference was typically a third of that, so a ranking of metals is the calculation's, and may not hold in real contacts. The 25 electron barriers that were calculated at 0.6 eV or less, with 1.5 eV or more for holes, were 0.5 eV too low on average. About a fifth of the library was added after this comparison: most of its magnets, ordered alloys and semimetals, every crystal of over 24 atoms, and those with Pr, Nd or a noble gas. Eleven electron barriers with those metals, seven of them Cr's, were then 0.77 eV off, or 0.43 without Cr on BN, which was 2.2 eV too low. Three more were stopped unfinished.", "properties": {"electron barrier": {"bar": "missed, with an error in a change of substrate of 0.63 eV, against a bar of 0.40 and 1.31 for predicting no change", "least_change_taken_as_resolved": "0.65 eV"}, "hole barrier": {"bar": "missed, with an error in a change of substrate of 0.80 eV, against a bar of 0.40 and 1.71 for predicting no change", "least_change_taken_as_resolved": "0.8 eV"}}, "failed": {"a barrier's change between two metals on one substrate": "an error of 0.44 eV, against a bar of 0.40 and 0.38 for predicting no change", "work of separation": "an error in a change of 1.04 J/m², against a bar of 0.45 and 0.54 for predicting no change"}}, "known_limit": "Against measurements of liquid metals on crystals with a gap, this method's works of separation did worse than predicting no change. They are those of ideal, clean faces, and can be many times the measured ones, above all on diamond, SiC and nitrides. Our DFT code often warns that a k-mesh, which is shifted off Γ, lacks the crystal's symmetry. For 107 bulk crystals with that warning, the HSE06 gaps were within 0.1 eV of VASP's. Its effect on the slabs is untested.", "warnings": ["Nothing tests how far the two crystals would react in time, or whether this interface could be grown. Other faces, endings or oxygen contents can give very different values."], "caution": "Some of these results are doubtful; see the notes after them.", "substrate": {"formula": "HfO2", "space_group": "Fm-3m", "lattice_lengths_A": [5.038, 5.038, 5.038], "face": "(111)", "cells_in_the_ending": 1, "outer_planes_before_relaxing": "O, Hf at 0.7 Å, O at 1.5 Å, O at 2.9 Å", "on_the_relaxed_bare_face": "each element's outermost atom lies at a depth of 0.0 Å for O and 0.8 Å for Hf", "hse06_gap_eV": 5.43, "r2scan_rvv10_gap_without_spin_orbit_coupling_eV": 4.29, "spin_orbit_coupling_included": true, "bare_ionisation_energy_eV": 7.87, "bare_electron_affinity_eV": 2.43}, "film": {"formula": "NbP", "space_group": "I4_1md", "lattice_lengths_A": [3.334, 3.334, 11.399], "face": "(101)", "cells_in_the_ending": 1, "outer_planes_before_relaxing": "P, Nb at 0.5 Å, Nb at 1.3 Å, P at 2.4 Å", "on_the_relaxed_bare_face": "each element's outermost atom lies at a depth of 0.0 Å for P and 0.5 Å for Nb", "note": "The lattice lengths are the unstrained crystal's, and the bare levels the strained film's.", "bare_work_function_eV": 4.55}, "fit": "4 cells of NbP(101) on 7 of HfO₂(111), with [11-1] along [1-21], in 76.9 Å² and 211 atoms; the film is strained by +1.1% and −3.9% in the plane and +1.4% along its normal", "values": {"electron_barrier_eV": 1.57, "hole_barrier_eV": 3.86, "work_of_separation_J_per_m2": 1.3, "shortest_distance_across_A": 1.91, "interface_dipole_eV": 0.54}, "standard_errors": {}, "definitions": {"electron_barrier_eV": "The substrate's conduction edge less the Fermi level.", "hole_barrier_eV": "The Fermi level less the substrate's valence edge.", "work_of_separation_J_per_m2": "The energy to part the interface into two relaxed slabs, with the film still strained.", "shortest_distance_across_A": "The shortest distance between an atom of the substrate and one of the film.", "interface_dipole_eV": "How far joining raises the film's levels against the substrate's, from where a common vacuum level puts them."}, "search": ["the learned potential PET-MAD, with D3's dispersion, relaxed 32 placings of 2 pairs of endings, and has a work of separation of 1.56 J/m² for this one", "HfO₂ ends, before relaxing and in one cell of its face, in O, Hf at 0.7 Å, O at 1.5 Å, O at 2.9 Å", "NbP ends, before relaxing and in one cell of its face, in P, Nb at 0.5 Å, Nb at 1.3 Å, P at 2.4 Å"], "other_endings": ["in the same DFT with NbP ending in P, P at 0.8 Å, Nb at 1.3 Å, Nb at 2.1 Å, which ranks 0.50 J/m² behind: electron barrier 1.83 eV, hole barrier 3.60 eV, dipole +1.32 eV and work of separation 0.98 J/m², with a bare work function of 5.58 eV for NbP and P–O nearest across (its joined cell's furthest atom, of O, moved 0.74 Å)"], "bonding": "shortest distance across 1.91 Å (Nb–O, the film's atom first); contacts within 1.17 times their covalent radii and 0.7 Å of both atoms' shortest: Nb–O 5.2 per nm² at 1.91–2.30 Å, P–Hf 5.2 per nm² at 2.73–3.16 Å", "structure": {"cell_A": [[0.0, 6.17, 0.0], [-12.468, -3.085, 0.0], [0.0, 0.0, 48.0]], "symbols": "O Hf O O Hf O O Hf O O Hf O O Hf O O Hf O O Hf O O Hf O O Hf O O Hf O O Hf O O Hf O O Hf O O Hf O O Hf O O Hf O O Hf O O Hf O O Hf O O Hf O O Hf O O Hf O O Hf O O Hf O O Hf O O Hf O O Hf O O Hf O O Hf O O Hf O O Hf O O Hf O O Hf O O Hf O O Hf O O Hf O O Hf O O Hf O O Hf O O Hf O O Hf O O Hf O O Hf O O Hf O O Hf O O Hf O O Hf O O Hf O O Hf O P Nb Nb P P Nb Nb P P Nb Nb P P Nb Nb P P Nb Nb P P Nb Nb P P Nb Nb P P Nb Nb P P Nb Nb P P Nb Nb P P Nb Nb P P Nb Nb P P Nb Nb P P Nb Nb P P Nb Nb P P Nb Nb P", "substrate_atoms": 147, "positions_from_the_learned_potential_A": [[-10.69, 2.06, 7.41], [-10.69, -0.01, 8.21], [-8.9, 1.03, 8.95], [-10.69, -0.0, 10.35], [-8.91, 1.03, 11.09], [-10.69, 2.06, 11.82], [-8.91, 1.03, 13.28], [-10.69, 2.06, 14.01], [-10.69, 0.0, 14.74], [-10.69, 2.06, 16.19], [-10.69, -0.0, 16.92], [-8.91, 1.03, 17.65], [-10.69, -0.0, 19.1], [-8.91, 1.03, 19.83], [-10.69, 2.06, 20.56], [-8.91, 1.01, 21.97], [-10.69, 2.09, 22.63], [-10.7, 0.18, 23.56], [-10.91, 2.13, 25.72], [-10.46, 0.08, 25.6], [-8.71, 0.99, 26.18], [-7.12, 2.06, 7.41], [-7.13, -0.01, 8.21], [-5.34, 1.03, 8.95], [-7.12, -0.0, 10.35], [-5.35, 1.03, 11.09], [-7.12, 2.06, 11.82], [-5.34, 1.03, 13.28], [-7.12, 2.06, 14.01], [-7.12, 0.0, 14.74], [-7.12, 2.06, 16.19], [-7.12, 0.0, 16.92], [-5.34, 1.03, 17.65], [-7.12, 0.0, 19.1], [-5.34, 1.03, 19.83], [-7.12, 2.06, 20.56], [-5.31, 0.9, 22.02], [-7.14, 2.1, 22.76], [-7.1, 0.14, 23.59], [-7.01, 2.44, 25.02], [-7.06, -0.01, 25.61], [-5.28, 0.86, 26.17], [-8.9, -1.03, 7.41], [-8.91, 3.08, 8.21], [-7.12, 4.11, 8.95], [-8.91, 3.08, 10.35], [-7.13, 4.11, 11.09], [-8.91, -1.03, 11.82], [-7.12, 4.11, 13.28], [-8.91, -1.03, 14.01], [-8.91, 3.09, 14.74], [-8.91, -1.03, 16.19], [-8.91, 3.09, 16.92], [-7.12, 4.11, 17.65], [-8.91, 3.09, 19.1], [-7.12, 4.11, 19.83], [-8.91, -1.03, 20.56], [-7.3, 4.18, 22.16], [-8.93, -0.91, 22.68], [-9.1, 2.71, 23.74], [-8.9, -1.18, 24.8], [-8.89, 3.12, 25.81], [-7.18, -1.74, 26.78], [-3.56, 2.06, 7.41], [-3.57, -0.01, 8.21], [-1.78, 1.03, 8.95], [-3.56, -0.0, 10.35], [-1.79, 1.03, 11.09], [-3.56, 2.06, 11.82], [-1.78, 1.03, 13.28], [-3.56, 2.06, 14.01], [-3.56, 0.0, 14.74], [-3.56, 2.06, 16.19], [-3.56, 0.0, 16.92], [-1.78, 1.03, 17.65], [-3.56, 0.0, 19.1], [-1.78, 1.03, 19.83], [-3.56, 2.06, 20.56], [-1.74, 0.96, 22.05], [-3.64, 2.06, 22.75], [-3.54, 0.06, 23.69], [-3.78, 2.52, 24.87], [-3.63, -0.22, 25.74], [-2.02, 0.99, 26.05], [-5.34, -1.03, 7.41], [-5.35, 3.08, 8.21], [-3.56, 4.11, 8.95], [-5.34, 3.08, 10.35], [-3.57, 4.11, 11.09], [-5.34, -1.03, 11.82], [-3.56, 4.11, 13.28], [-5.34, -1.03, 14.01], [-5.34, 3.09, 14.74], [-5.34, -1.03, 16.19], [-5.34, 3.09, 16.92], [-3.56, 4.11, 17.65], [-5.34, 3.09, 19.1], [-3.56, 4.11, 19.83], [-5.34, -1.03, 20.56], [-3.47, 4.2, 22.1], [-5.33, -1.06, 22.74], [-5.38, 3.06, 22.99], [-5.37, 4.84, 24.91], [-5.38, 3.04, 26.04], [-3.61, 4.17, 26.84], [-12.47, -1.03, 7.41], [-0.0, 6.16, 8.21], [-10.69, -2.06, 8.95], [-12.47, 3.08, 10.35], [-10.69, -2.06, 11.09], [-0.0, 2.06, 11.82], [-10.69, -2.06, 13.28], [0.0, 2.06, 14.01], [-0.0, 0.0, 14.74], [0.0, 2.06, 16.19], [-0.0, 0.0, 16.92], [-10.69, -2.06, 17.65], [-0.0, 0.0, 19.1], [-10.69, -2.06, 19.83], [0.0, 2.06, 20.56], [-10.63, -1.99, 22.08], [-0.03, 2.06, 22.72], [-12.36, 3.11, 23.56], [-12.35, -0.97, 25.11], [-0.17, 0.14, 25.66], [-10.22, -1.41, 26.91], [-1.78, 5.14, 7.41], [-1.78, 3.08, 8.21], [-12.47, 1.03, 8.95], [-1.78, 3.08, 10.35], [-0.01, 4.11, 11.09], [-1.78, 5.14, 11.82], [-0.0, 4.11, 13.28], [-1.78, 5.14, 14.01], [-1.78, 3.09, 14.74], [-1.78, 5.14, 16.19], [-1.78, 3.09, 16.92], [-0.0, 4.11, 17.65], [-1.78, 3.09, 19.1], [0.0, 4.11, 19.83], [-1.78, 5.14, 20.56], [-0.03, 4.12, 22.04], [-1.76, 5.14, 22.71], [-1.73, 2.96, 23.5], [-1.64, 4.98, 25.01], [-1.91, 3.0, 25.6], [-0.76, 3.46, 27.23], [-6.23, 1.54, 40.59], [-5.6, 3.51, 39.35], [-4.76, 0.6, 38.69], [-6.79, -0.83, 38.17], [-5.98, 2.29, 37.3], [-5.34, 4.52, 36.24], [-4.53, 1.48, 35.43], [-6.55, 0.08, 34.89], [-5.74, 3.22, 34.08], [-5.11, -0.74, 33.0], [-4.29, 2.43, 32.2], [-6.3, 1.01, 31.7], [-5.5, 4.17, 30.81], [-4.85, 0.23, 29.84], [-7.18, 4.18, 28.9], [-6.0, 2.06, 28.57], [-9.34, 2.31, 40.59], [-8.72, -1.89, 39.35], [-7.88, 1.37, 38.69], [-9.91, -0.06, 38.17], [-9.1, 3.07, 37.3], [-8.46, -0.88, 36.24], [-7.64, 2.25, 35.43], [-9.67, 0.86, 34.89], [-8.85, -2.18, 34.08], [-8.22, 0.02, 32.99], [-7.4, 3.18, 32.19], [-9.41, 1.77, 31.66], [-8.62, -1.26, 30.81], [-7.92, 0.93, 29.82], [-10.31, -1.39, 28.95], [-9.15, 2.62, 28.54], [-12.46, 3.08, 40.59], [-11.84, -1.12, 39.35], [-11.0, 2.14, 38.69], [-0.55, 3.79, 38.17], [-12.22, -2.33, 37.3], [-11.58, -0.11, 36.24], [-10.76, 3.03, 35.43], [-0.32, 4.71, 34.89], [-11.97, -1.41, 34.08], [-11.34, 0.8, 32.99], [-10.52, -2.23, 32.19], [-0.08, 5.63, 31.67], [-11.72, -0.49, 30.83], [-11.09, 1.74, 29.83], [-0.88, 2.61, 28.91], [-12.4, -2.79, 28.39], [-3.11, 0.77, 40.59], [-2.49, 2.74, 39.35], [-1.65, -0.17, 38.69], [-3.67, 4.57, 38.17], [-2.87, 1.52, 37.3], [-2.23, 3.75, 36.24], [-1.41, 0.71, 35.43], [-3.43, -0.69, 34.89], [-2.62, 2.45, 34.08], [-1.99, 4.66, 33.0], [-1.16, 1.64, 32.2], [-3.2, 0.25, 31.71], [-2.37, 3.39, 30.83], [-1.78, 5.64, 29.86], [-3.98, 3.49, 28.94], [-2.98, 1.24, 28.61]], "relaxed_positions_A": [[-10.69, 2.06, 7.41], [-10.69, -0.01, 8.21], [-8.9, 1.03, 8.95], [-10.69, -0.0, 10.35], [-8.91, 1.03, 11.09], [-10.69, 2.06, 11.82], [-8.91, 1.03, 13.28], [-10.69, 2.06, 14.01], [-10.69, 0.0, 14.74], [-10.69, 2.06, 16.19], [-10.69, 0.0, 16.92], [-8.91, 1.03, 17.65], [-10.69, 0.0, 19.1], [-8.91, 1.03, 19.83], [-10.69, 2.06, 20.56], [-8.91, 1.01, 21.95], [-10.7, 2.1, 22.65], [-10.69, 0.19, 23.57], [-10.92, 2.13, 25.65], [-10.47, 0.06, 25.64], [-8.7, 1.0, 26.09], [-7.12, 2.06, 7.41], [-7.13, -0.01, 8.21], [-5.34, 1.03, 8.95], [-7.12, -0.0, 10.35], [-5.35, 1.03, 11.09], [-7.12, 2.06, 11.82], [-5.34, 1.03, 13.28], [-7.12, 2.06, 14.01], [-7.12, 0.0, 14.74], [-7.12, 2.06, 16.19], [-7.12, 0.0, 16.92], [-5.34, 1.03, 17.65], [-7.12, 0.0, 19.1], [-5.34, 1.03, 19.83], [-7.12, 2.06, 20.56], [-5.28, 0.88, 22.0], [-7.17, 2.12, 22.82], [-7.1, 0.15, 23.59], [-7.01, 2.48, 24.94], [-7.07, -0.06, 25.63], [-5.32, 0.86, 26.12], [-8.9, -1.03, 7.41], [-8.91, 3.08, 8.21], [-7.12, 4.11, 8.95], [-8.91, 3.08, 10.35], [-7.13, 4.11, 11.09], [-8.91, -1.03, 11.82], [-7.12, 4.11, 13.28], [-8.91, -1.03, 14.01], [-8.91, 3.09, 14.74], [-8.91, -1.03, 16.19], [-8.91, 3.09, 16.92], [-7.12, 4.11, 17.65], [-8.91, 3.09, 19.1], [-7.12, 4.11, 19.83], [-8.91, -1.03, 20.56], [-7.3, 4.2, 22.13], [-8.93, -0.91, 22.72], [-9.1, 2.75, 23.69], [-8.9, -1.18, 24.79], [-8.92, 3.12, 25.85], [-7.19, -1.81, 26.74], [-3.56, 2.06, 7.41], [-3.57, -0.01, 8.21], [-1.78, 1.03, 8.95], [-3.56, -0.0, 10.35], [-1.79, 1.03, 11.09], [-3.56, 2.06, 11.82], [-1.78, 1.03, 13.28], [-3.56, 2.06, 14.01], [-3.56, 0.0, 14.74], [-3.56, 2.06, 16.19], [-3.56, 0.0, 16.92], [-1.78, 1.03, 17.65], [-3.56, 0.0, 19.1], [-1.78, 1.03, 19.83], [-3.56, 2.06, 20.56], [-1.75, 0.96, 22.03], [-3.64, 2.04, 22.77], [-3.54, 0.05, 23.69], [-3.83, 2.51, 24.83], [-3.65, -0.19, 25.78], [-2.01, 1.0, 25.95], [-5.34, -1.03, 7.41], [-5.35, 3.08, 8.21], [-3.56, 4.11, 8.95], [-5.34, 3.08, 10.35], [-3.57, 4.11, 11.09], [-5.34, -1.03, 11.82], [-3.56, 4.11, 13.28], [-5.34, -1.03, 14.01], [-5.34, 3.09, 14.74], [-5.34, -1.03, 16.19], [-5.34, 3.09, 16.92], [-3.56, 4.11, 17.65], [-5.34, 3.09, 19.1], [-3.56, 4.11, 19.83], [-5.34, -1.03, 20.56], [-3.47, 4.22, 22.08], [-5.32, -1.06, 22.78], [-5.39, 3.05, 22.89], [-5.36, 4.83, 24.89], [-5.41, 3.03, 26.04], [-3.6, 4.15, 26.78], [-12.47, -1.03, 7.41], [-0.0, 6.16, 8.21], [-10.69, -2.06, 8.95], [-12.47, 3.08, 10.35], [-10.69, -2.06, 11.09], [-0.0, 2.06, 11.82], [-10.69, -2.06, 13.28], [0.0, 2.06, 14.01], [0.0, 0.0, 14.74], [0.0, 2.06, 16.19], [0.0, 0.0, 16.92], [-10.69, -2.06, 17.65], [0.0, 0.0, 19.1], [-10.69, -2.06, 19.83], [0.0, 2.06, 20.56], [-10.64, -1.98, 22.05], [-0.03, 2.07, 22.78], [-12.37, 3.12, 23.53], [-12.33, -0.98, 25.06], [-0.16, 0.16, 25.67], [-10.22, -1.52, 26.84], [-1.78, 5.14, 7.41], [-1.78, 3.08, 8.21], [-12.47, 1.03, 8.95], [-1.78, 3.08, 10.35], [-0.01, 4.11, 11.09], [-1.78, 5.14, 11.82], [0.0, 4.11, 13.28], [-1.78, 5.14, 14.01], [-1.78, 3.09, 14.74], [-1.78, 5.14, 16.19], [-1.78, 3.09, 16.92], [0.0, 4.11, 17.65], [-1.78, 3.09, 19.1], [0.0, 4.11, 19.83], [-1.78, 5.14, 20.56], [-0.03, 4.11, 22.02], [-1.77, 5.15, 22.76], [-1.75, 2.95, 23.49], [-1.61, 4.97, 24.97], [-1.97, 3.02, 25.62], [-0.81, 3.48, 27.2], [-6.21, 1.53, 40.58], [-5.59, 3.5, 39.34], [-4.75, 0.59, 38.68], [-6.78, -0.85, 38.17], [-5.97, 2.28, 37.3], [-5.33, 4.5, 36.23], [-4.52, 1.47, 35.42], [-6.54, 0.07, 34.88], [-5.73, 3.21, 34.08], [-5.1, -0.76, 32.99], [-4.28, 2.41, 32.19], [-6.3, 0.99, 31.69], [-5.49, 4.13, 30.79], [-4.85, 0.21, 29.83], [-7.18, 4.17, 28.91], [-6.02, 2.01, 28.57], [-9.33, 2.3, 40.58], [-8.71, -1.9, 39.34], [-7.87, 1.36, 38.68], [-9.89, -0.08, 38.17], [-9.09, 3.05, 37.3], [-8.45, -0.9, 36.23], [-7.63, 2.24, 35.42], [-9.66, 0.84, 34.88], [-8.84, -2.19, 34.08], [-8.21, 0.01, 32.98], [-7.39, 3.17, 32.18], [-9.42, 1.74, 31.65], [-8.62, -1.28, 30.79], [-7.91, 0.92, 29.8], [-10.31, -1.35, 28.95], [-9.16, 2.61, 28.52], [-12.45, 3.07, 40.58], [-11.83, -1.13, 39.34], [-10.99, 2.13, 38.68], [-0.54, 3.78, 38.17], [-12.21, -2.35, 37.3], [-11.57, -0.12, 36.23], [-10.75, 3.01, 35.42], [-0.31, 4.7, 34.88], [-11.96, -1.42, 34.08], [-11.33, 0.78, 32.98], [-10.51, -2.24, 32.19], [-0.07, 5.61, 31.65], [-11.71, -0.51, 30.81], [-11.07, 1.69, 29.78], [-0.85, 2.58, 28.89], [-12.38, -2.81, 28.38], [-3.1, 0.76, 40.58], [-2.48, 2.73, 39.34], [-1.64, -0.19, 38.68], [-3.66, 4.55, 38.17], [-2.86, 1.51, 37.3], [-2.22, 3.73, 36.23], [-1.4, 0.7, 35.42], [-3.42, -0.7, 34.88], [-2.61, 2.44, 34.08], [-1.98, 4.64, 32.98], [-1.16, 1.62, 32.18], [-3.18, 0.23, 31.69], [-2.35, 3.35, 30.78], [-1.76, 5.61, 29.81], [-4.0, 3.43, 28.92], [-3.0, 1.18, 28.54]], "largest_force_eV_per_A": 0.041}, "notes_on_the_results": {"warnings": ["The joined cell has rearranged, moving an atom of O in HfO₂ by 1.3 Å, and another search could end elsewhere.", "The crystals have begun to react or mix, and the values include that. These atoms have lost at least half of their shortest bonds to their own crystal, and are bonded to the other: 1 O of HfO₂ (from Hf to Nb)."]}, "run_times": ["structure search with the learned potential PET-MAD and D3 (211 atoms): 610 s on 16 vCPUs (AMD EPYC).", "r²SCAN+rVV10 potentials and edges of a bulk crystal in our DFT code (3 atoms): 7 s on 16 vCPUs (Intel Xeon).", "HSE06 band edges of a bulk crystal in our DFT code (3 atoms): 8 s on 16 vCPUs (Intel Xeon).", "r²SCAN+rVV10 relaxation of a slab in our DFT code, 5 runs (64 to 211 atoms): 64 to 2,992 s each on 16 vCPUs (Intel Xeon).", "r²SCAN+rVV10 single point of a slab in our DFT code, 2 runs (211 atoms): 706 to 811 s each on 60 vCPUs (AMD EPYC, Intel Xeon).", "r²SCAN+rVV10 single point of a slab in our DFT code, 3 runs (64 to 147 atoms): 32 to 434 s each on 16 vCPUs (AMD EPYC)."]}